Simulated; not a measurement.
{"formula": "Cs2ZrGe3O9", "space_group": "P6_3/m", "property": "effective masses", "method": {"name": "r²SCAN without spin–orbit coupling or phonons, as the bare bands' conductivity masses, averaged over each edge's carriers at 300 K", "program": "The DFT code and BoltzTraP2 26.3.1", "known_error": "We have no test on bands as narrow as its holes', whose masses depend strongly on the functional, and whose real carriers often hop as small polarons, while in our tests the electrons' masses of 12 semiconductors were 8% off HSE06's."}, "notes": ["A carrier's mass is the harmonic mean over directions.", "The distance to the next band is the least at one k-point, among the states within 0.1 eV of the edge.", "The remaining notes are on the crystal's structure and ground state.", "The gap in r²SCAN is typically 20 to 30% too narrow, by our tests."], "values": {"electron_mass_mₑ": 0.49, "electron_masses_by_direction_mₑ": {"in the ab plane": 0.55, "along c": 0.4}, "electron_density_of_states_mass_mₑ": 0.48, "effective_density_of_conduction_states_at_300_K_per_cm3": 8.5e+18, "conduction_bottom_at": "Γ", "distance_to_the_next_conduction_band_eV": 1.1, "hole_mass_mₑ": 5.4, "hole_masses_by_direction_mₑ": {"in the ab plane": 11, "along c": 2.6}, "hole_density_of_states_mass_mₑ": 11, "effective_density_of_valence_states_at_300_K_per_cm3": 9.2e+20, "valence_top_at": "M", "distance_to_the_next_valence_band_eV": 0.0}, "structure": {"cell": {"a": 7.378, "c": 10.713}, "sites": [["Cs", "4f", "1/3", "2/3", 0.0591], ["Zr", "2b", 0, 0, 0], ["Ge", "6h", 0.3786, 0.1393, 0.25], ["O", "6h", 0.4932, 0.4154, 0.25], ["O", "12i", 0.0364, 0.7882, 0.612]], "relaxed_in": "r²SCAN", "starting_structure": "a guess, made by putting other elements into another crystal's structure, and relaxing or resizing it with learned potentials"}, "ground_state": {"method": "r²SCAN", "program": "dft", "energy_above_hull_meV_per_atom": 0, "magnetic_order": "none"}, "run_times": {"this_property": ["r²SCAN single point with band energies, 5 runs (30 atoms, 3×3×3 k-mesh): from 10 s (bands at 24 k-points) to 2.2 min (bands at 320 k-points) on 16 vCPUs, summing to 3.6 min.", "r²SCAN single point with band energies (30 atoms, 3×3×3 k-mesh, bands at 1 k-point): 21 s on 4 vCPUs (Intel Xeon).", "BoltzTraP2, band interpolation and Boltzmann transport (30 atoms, 10 bands, 265 irreducible k-points): 4 s on 4 vCPUs (AMD EPYC).", "Together these used 60 vCPU-minutes."]}}